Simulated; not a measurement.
{"formula": "Ti2S3", "space_group": "Cc", "property": "orbital make-up of the electronic states", "method": {"name": "r²SCAN, with Löwdin's projections of the states", "program": "our DFT code", "known_error": "In our tests on 61 crystals, our DFT code and VASP agreed within 0.05 eV on a centre and 1 point on a share nine times in ten, but another choice of orbitals often changes a share by 10 to 60% of itself, and typically moves a centre by 0.1 eV, or by 0.3 for an early metal's d and 0.7 for a metal's p."}, "notes": ["Our DFT code projects the states on free atoms' orbitals, made orthogonal by Löwdin's method, and our own script averages over energy, so counts and shares are approximate.", "A shell's centre is the mean energy of the middle 80% of its filled states, over all its element's atoms, and its marks are the means around their 10% and 90% points. Its count includes its share of the bonds, so a formally empty shell has one too.", "Energies are from the Fermi level, and states are counted down to −17 eV. A shell may have gaps between its marks, so its centre is a mean and needn't be a level. Weight in a distant band can pull a mark far out, and the centre too.", "Densities of states are of both spins, and are converged to about 5%, except beside narrow peaks and in dips. Those at the Fermi level are averaged over about 0.1 eV, so beside a steep edge they take in its tail.", "The rest of the states lies in shells that aren't named, such as most elements' outer s, or in no orbital, as between the atoms. Most metals' empty p shells aren't projected on, so their neighbours' counts and shares take in part of that weight."], "caution": "The crystal's structure or ground state is in some doubt; see the notes after the results.", "values": {"filled_shells": {"Ti 3d": {"electrons_per_atom": 2.8, "centre_eV": -3.12, "lower_mark_eV": null, "upper_mark_eV": -0.2}, "S 3p": {"electrons_per_atom": 4.6, "centre_eV": -4.17, "lower_mark_eV": -5.9, "upper_mark_eV": -2.4}}, "states_at_the_fermi_level_per_eV_per_atom": 0.48, "mean_states_per_eV_per_atom_in_ranges_from_the_fermi_level": {"−1.5 to 0 eV": 0.27, "−0.3 to 0 eV": 0.63, "0 to 0.3 eV": 0.43, "0 to 1.5 eV": 0.91}, "shares_at_the_fermi_level_percent": {"Ti 3d": 84, "S 3p": 11, "the rest": 4}, "states_at_the_fermi_level_per_eV_per_atom_of_its_element": {"Ti 3d": 1.01, "S 3p": 0.089}}, "structure": {"cell": {"a": 10.3, "b": 5.943, "c": 11.954, "beta": 106.57}, "sites": [["Ti", "4a", 0, 0.0774, 0], ["Ti", "4a", 0.078, 0.4162, 0.2339], ["Ti", "4a", 0.1705, 0.4135, 0.5032], ["Ti", "4a", 0.3281, 0.0878, 0.9998], ["S", "4a", 0.0397, 0.2444, 0.6262], ["S", "4a", 0.1233, 0.0873, 0.373], ["S", "4a", 0.2108, 0.2455, 0.1268], ["S", "4a", 0.2883, 0.4178, 0.873], ["S", "4a", 0.3728, 0.251, 0.6262], ["S", "4a", 0.4608, 0.081, 0.3779]], "relaxed_in": "r²SCAN", "starting_structure": "a guess, made by putting other elements into another crystal's structure, and relaxing or resizing it with learned potentials"}, "ground_state": {"method": "r²SCAN", "program": "our DFT code", "energy_above_hull_meV_per_atom": 0, "magnetic_order": "antiferromagnetic", "kind_of_order_is_decided_in_this_method": false}, "notes_on_the_results": {"notes": ["Part of Ti 3d lies far down, among the s bands, which pull its lower mark down to −8.1 eV, so that isn't given as a value.", "Within 1.5 eV of the Fermi level the density of states, per eV and atom and averaged over about 0.1 eV, is highest (1.58) at the upper end of that range. Within 1.5 eV of the Fermi level it is lowest (0.005) at −1.15 eV.", "The remaining notes are on the crystal's structure and ground state.", "The magnetic order is undecided, since the lowest states are too close to rank with confidence. DFT often gives a metal weak moments that the real one lacks, so this one's may not be real."]}, "run_times": {"this_property": ["Our DFT code, r²SCAN single point with density of states (20 atoms, 147 k-points, 1,014-point k-mesh for the density of states, spin-polarised): 12 min on 16 vCPUs (AMD EPYC)."]}}